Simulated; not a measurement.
{"material": "C2/m ZnV₂O₆(10-1) on P2₁/c CaTiSiO₅(100)", "family": "junctions of semiconductors and insulators", "design": {"substrate": "CaTiSiO5", "film": "ZnV2O6", "fit": 1}, "method": "One abrupt interface between two stoichiometric slabs in vacuum, at 0 K, with the film strained to the substrate. Indices are on the axes of each space group's standard setting. Each crystal was relaxed beforehand in r²SCAN+rVV10 in VASP. The learned potential PET-MAD ranked its faces and endings, and with D3 chose the arrangement, and but for magnetic metals and some other magnets set the film's thinning and inner displacements and each slab's far face, which DFT holds as they are. r²SCAN+rVV10 in our DFT code (PAW, 480 eV, dipole correction) relaxed up to 6 Å on each side of the interface, and the same atoms of each slab alone, for up to three pairs of endings. The values are those of the pair with the highest work of separation less the cost of its two cuts, which is the potential's less what the bare slabs gain in DFT. Band edges are those of the unstrained bulk crystals in HSE06, plus any spin–orbit shift from r²SCAN in VASP, lined up by the atoms' potentials in each slab's middle, and followed to the interface along any field there.", "check_against_measurements": {"summary": "The valence offsets were compared with published measurements on 103 pairs, whatever face was measured, and the conduction offsets on 40, many of them derived from measured gaps. They were 0.91 and 0.93 eV off (root mean square). Half of the valence offsets were within 0.38 eV, but 19 missed by over 1 eV, and the worst by 3.9 eV. Sorted afterwards, those with a face that is said to be made neutral by a partly filled plane, or with a warning of a field, did no better than predicting no change, and those with a gap of over 6 eV were about 1.2 eV off. The work and the dipole are unchecked. About a fifth of the library was added after this comparison: most of its magnets, ordered alloys and semimetals, every crystal of over 24 atoms, and those with Pr, Nd or a noble gas.", "properties": {"valence offset": {"bar": "missed, with a mean error in a change of 0.92 eV, against a bar of 0.35 and 1.76 for predicting no change", "least_change_taken_as_resolved": "0.95 eV"}, "conduction offset": {"bar": "missed, with a mean error in a change of 0.70 eV, against a bar of 0.35 and 1.42 for predicting no change", "least_change_taken_as_resolved": "0.95 eV"}}}, "known_limit": "Our DFT code often warns that a k-mesh, which is shifted off Γ, lacks the crystal's symmetry. For 107 bulk crystals with that warning, the HSE06 gaps were within 0.1 eV of VASP's. Its effect on the slabs is untested.", "warnings": ["Only those faces of CaTiSiO₅ that have small cells were tried, so it may have one of lower energy.", "Nothing tests how far the two crystals would react in time, or whether this interface could be grown. Other faces, endings or oxygen contents can give very different values."], "substrate": {"formula": "CaTiSiO5", "space_group": "P2_1/c", "lattice_lengths_A": [6.542, 8.702, 7.012], "face": "(100)", "cells_in_the_ending": 1, "outer_planes_before_relaxing": "O₂, O₂ at 0.5 Å, Ca₂Ti₂Si₂O₂ at 1.1 Å, O₂ at 1.7 Å", "on_the_relaxed_bare_face": "each element's outermost atom lies at a depth of 0.0 Å for O, 0.7 Å for Ca, 1.0 Å for Si and 1.0 Å for Ti", "hse06_gap_eV": 4.74, "r2scan_rvv10_gap_without_spin_orbit_coupling_eV": 3.5, "spin_orbit_coupling_included": false, "bare_ionisation_energy_eV": 8.19, "bare_electron_affinity_eV": 3.45}, "film": {"formula": "ZnV2O6", "space_group": "C2/m", "lattice_lengths_A": [9.21, 3.495, 6.505], "face": "(10-1)", "cells_in_the_ending": 1, "outer_planes_before_relaxing": "O, O at 0.4 Å, VO at 0.9 Å, ZnV at 1.3 Å", "on_the_relaxed_bare_face": "each element's outermost atom lies at a depth of 0.0 Å for O, 0.7 Å for V and 1.2 Å for Zn", "note": "The lattice lengths are the unstrained crystal's, and the bare levels the strained film's.", "hse06_gap_eV": 3.58, "r2scan_rvv10_gap_without_spin_orbit_coupling_eV": 2.41, "spin_orbit_coupling_included": true, "bare_ionisation_energy_eV": 8.53, "bare_electron_affinity_eV": 4.94}, "fit": "2 cells of ZnV₂O₆(10-1) on 1 of CaTiSiO₅(100), with [010] along [001], in 61.0 Å² and 236 atoms; the film is strained by +0.3% and −3.1% in the plane and +0.9% along its normal", "values": {"valence_offset_eV": 0.13, "conduction_offset_eV": -1.03, "work_of_separation_J_per_m2": 1.19, "shortest_distance_across_A": 1.91, "interface_dipole_eV": 0.46, "alignment": "between types I and II, as the two valence edges are nearly level"}, "standard_errors": {}, "definitions": {"valence_offset_eV": "The film's valence edge less the substrate's.", "conduction_offset_eV": "The film's conduction edge less the substrate's.", "work_of_separation_J_per_m2": "The energy to part the interface into two relaxed slabs, with the film still strained.", "shortest_distance_across_A": "The shortest distance between an atom of the substrate and one of the film.", "interface_dipole_eV": "How far joining raises the film's levels against the substrate's, from where a common vacuum level puts them."}, "search": ["the learned potential PET-MAD, with D3's dispersion, relaxed 32 placings of 2 pairs of endings, and has a work of separation of 1.13 J/m² for this one", "CaTiSiO₅ ends, before relaxing and in one cell of its face, in O₂, O₂ at 0.5 Å, Ca₂Ti₂Si₂O₂ at 1.1 Å, O₂ at 1.7 Å", "ZnV₂O₆ ends, before relaxing and in one cell of its face, in O, O at 0.4 Å, VO at 0.9 Å, ZnV at 1.3 Å"], "other_endings": ["in the same DFT with CaTiSiO₅ ending in another arrangement of the same planes, which ranks 0.00 J/m² behind: valence offset +0.14 eV, conduction offset −1.02 eV, dipole +0.46 eV and work of separation 1.19 J/m², with a bare ionisation energy of 8.20 eV for CaTiSiO₅ and Zn–O nearest across (its joined cell's furthest atom, of O, moved 0.47 Å)", "another pair of endings ties with the first, in this ranking or in the potential's alone, so its values could have come first"], "bonding": "shortest distance across 1.91 Å (Zn–O, the film's atom first); contacts within 1.17 times their covalent radii and 0.7 Å of both atoms' shortest: Zn–O 3.3 per nm² at 1.91–2.02 Å, O–Ti 3.3 per nm² at 2.05–2.09 Å, V–O 1.6 per nm² at 2.25 Å, O–Ca 3.3 per nm² at 2.41–2.78 Å", "structure": {"cell_A": [[7.012, 0.0, 0.0], [0.0, 8.702, 0.0], [0.0, 0.0, 56.0]], "symbols": "O O O O O O Ca Ca Ti Ti Si Si O O O O O O O O Si Si Ti Ti Ca Ca O O O O O O O O O O O O Ca Ca Ti Ti Si Si O O O O O O O O Si Si Ca Ca Ti Ti O O O O O O O O O O O O Ca Ca Ti Ti Si Si O O O O O O O O Si Si Ca Ca Ti Ti O O O O O O O O O O O O Ca Ca Ti Ti Si Si O O O O O O O O Si Si Ca Ca Ti Ti O O O O O O O O O V Zn V O O O O O O V Zn V O O O O O O V Zn V O O O O O O V Zn V O O O O O O V Zn V O O O O O O V Zn V O O O O O O V Zn V O O O O O O V Zn V O O O O O O V Zn V O O O O O O V Zn V O O O O O O V Zn V O O O O O O V Zn V O O O", "substrate_atoms": 128, "positions_from_the_learned_potential_A": [[3.71, 2.79, 7.2], [0.2, 1.56, 7.2], [2.37, 8.45, 7.64], [5.87, 4.6, 7.64], [4.67, 7.09, 7.74], [1.17, 5.97, 7.74], [1.31, 3.52, 7.92], [4.82, 0.83, 7.91], [2.82, 6.72, 8.25], [6.33, 6.34, 8.25], [4.53, 3.77, 8.15], [1.03, 0.58, 8.15], [6.96, 8.19, 8.75], [3.45, 4.87, 8.75], [5.18, 2.78, 9.31], [1.67, 1.57, 9.31], [6.14, 5.95, 10.05], [2.63, 7.11, 10.05], [4.49, 0.31, 10.47], [0.98, 4.04, 10.47], [6.8, 4.91, 11.16], [3.29, 8.15, 11.16], [1.52, 2.19, 11.1], [5.03, 2.16, 11.1], [3.28, 5.02, 11.15], [6.79, 8.03, 11.15], [6.76, 1.56, 11.18], [3.25, 2.79, 11.18], [2.07, 0.33, 11.76], [5.58, 4.02, 11.76], [0.41, 5.95, 12.24], [3.92, 7.1, 12.24], [1.29, 2.75, 13.03], [4.8, 1.6, 13.03], [6.66, 8.37, 13.51], [3.15, 4.68, 13.51], [1.95, 7.15, 14.12], [5.46, 5.91, 14.12], [5.47, 3.65, 14.13], [1.97, 0.7, 14.13], [0.2, 6.53, 14.13], [3.71, 6.52, 14.13], [1.95, 3.76, 14.13], [5.46, 0.59, 14.13], [4.26, 8.37, 14.75], [0.75, 4.68, 14.75], [2.6, 2.75, 15.24], [6.11, 1.6, 15.24], [3.49, 5.95, 16.02], [6.99, 7.1, 16.02], [1.84, 0.33, 16.51], [5.34, 4.02, 16.51], [4.14, 4.95, 17.12], [0.64, 8.11, 17.12], [0.62, 5.05, 17.13], [4.13, 8.0, 17.13], [5.89, 2.17, 17.13], [2.38, 2.18, 17.13], [4.14, 1.56, 17.13], [0.63, 2.79, 17.13], [6.45, 0.33, 17.74], [2.94, 4.02, 17.74], [4.8, 5.95, 18.23], [1.3, 7.1, 18.23], [5.68, 2.75, 19.02], [2.17, 1.6, 19.02], [4.03, 8.37, 19.51], [0.53, 4.68, 19.51], [6.34, 7.15, 20.12], [2.84, 5.91, 20.12], [2.85, 3.65, 20.12], [6.36, 0.7, 20.12], [4.6, 6.53, 20.12], [1.09, 6.52, 20.12], [6.34, 3.76, 20.13], [2.83, 0.59, 20.13], [1.64, 8.37, 20.74], [5.14, 4.68, 20.74], [6.99, 2.75, 21.23], [3.49, 1.6, 21.23], [0.87, 5.95, 22.01], [4.37, 7.1, 22.01], [6.23, 0.33, 22.5], [2.72, 4.02, 22.5], [1.52, 4.95, 23.12], [5.03, 8.11, 23.12], [5.01, 5.05, 23.12], [1.51, 8.0, 23.12], [3.27, 2.17, 23.12], [6.77, 2.18, 23.12], [1.52, 1.56, 23.13], [5.02, 2.79, 23.13], [3.83, 0.33, 23.74], [0.32, 4.02, 23.74], [2.18, 5.95, 24.22], [5.69, 7.1, 24.22], [3.01, 2.75, 24.98], [6.58, 1.64, 25.01], [1.39, 8.38, 25.51], [4.89, 4.65, 25.54], [3.71, 7.12, 26.09], [0.21, 5.9, 26.04], [0.16, 3.67, 26.12], [3.6, 0.65, 26.14], [1.93, 6.49, 26.14], [5.44, 6.56, 26.12], [3.67, 3.73, 26.1], [0.18, 0.6, 26.1], [5.98, 8.41, 26.72], [2.47, 4.64, 26.76], [4.25, 2.64, 27.17], [0.84, 1.61, 27.23], [5.42, 6.05, 27.95], [1.76, 7.07, 27.98], [3.55, 0.3, 28.72], [0.06, 4.03, 28.69], [5.82, 5.01, 29.14], [2.34, 8.0, 29.21], [2.23, 4.98, 29.19], [5.79, 8.03, 29.14], [0.58, 2.07, 29.08], [4.1, 2.32, 29.07], [5.83, 1.62, 29.11], [2.32, 2.71, 29.25], [1.01, 0.17, 29.68], [4.48, 4.14, 29.34], [6.18, 6.02, 30.35], [2.84, 6.89, 30.26], [2.7, 0.63, 48.8], [4.51, 2.55, 48.63], [2.37, 6.74, 48.22], [2.6, 2.48, 48.06], [4.63, 5.21, 47.65], [2.52, 8.23, 47.54], [2.88, 4.24, 47.85], [4.29, 8.39, 46.95], [2.54, 1.86, 46.53], [0.82, 5.86, 45.81], [2.55, 7.86, 45.45], [0.8, 3.39, 44.93], [0.8, 8.01, 44.9], [2.55, 2.12, 44.61], [4.3, 4.95, 44.39], [4.31, 0.86, 44.34], [2.55, 5.09, 43.85], [4.31, 7.08, 43.47], [2.55, 2.51, 42.72], [4.31, 4.53, 42.34], [2.55, 0.06, 41.87], [2.55, 4.67, 41.79], [4.31, 7.49, 41.54], [2.55, 1.6, 41.29], [2.55, 6.22, 41.22], [4.3, 1.75, 40.75], [2.55, 3.76, 40.37], [0.8, 7.89, 39.62], [2.55, 1.2, 39.23], [0.8, 5.44, 38.76], [0.8, 1.35, 38.69], [2.55, 4.17, 38.44], [4.3, 6.98, 38.19], [4.31, 2.9, 38.11], [2.55, 7.13, 37.65], [4.31, 0.44, 37.27], [2.55, 4.57, 36.52], [4.3, 6.56, 36.11], [2.51, 2.07, 35.69], [2.55, 6.69, 35.56], [4.26, 0.79, 35.4], [2.54, 3.63, 35.12], [2.53, 8.27, 35.02], [4.29, 3.77, 34.56], [2.52, 5.77, 34.16], [0.66, 1.13, 33.4], [2.54, 2.99, 33.09], [0.77, 7.38, 32.34], [0.86, 3.32, 32.48], [2.58, 6.34, 32.18], [4.36, 0.31, 32.19], [4.05, 4.81, 31.93], [2.59, 0.44, 31.72], [4.3, 2.25, 31.18], [6.2, 0.63, 48.8], [1.0, 2.55, 48.63], [5.87, 6.74, 48.22], [6.11, 2.48, 48.06], [1.12, 5.21, 47.65], [6.03, 8.23, 47.54], [6.38, 4.24, 47.85], [0.78, 8.39, 46.95], [6.04, 1.86, 46.53], [4.32, 5.86, 45.81], [6.06, 7.86, 45.45], [4.31, 3.39, 44.93], [4.31, 8.01, 44.9], [6.06, 2.12, 44.61], [0.79, 4.95, 44.39], [0.8, 0.86, 44.34], [6.06, 5.09, 43.85], [0.8, 7.08, 43.47], [6.06, 2.51, 42.72], [0.8, 4.53, 42.34], [6.06, 0.06, 41.87], [6.06, 4.67, 41.79], [0.8, 7.49, 41.54], [6.06, 1.6, 41.29], [6.06, 6.22, 41.22], [0.8, 1.75, 40.75], [6.06, 3.76, 40.37], [4.3, 7.89, 39.62], [6.06, 1.2, 39.23], [4.3, 5.44, 38.76], [4.31, 1.35, 38.69], [6.06, 4.17, 38.44], [0.8, 6.98, 38.19], [0.8, 2.9, 38.11], [6.06, 7.13, 37.65], [0.8, 0.44, 37.27], [6.06, 4.57, 36.52], [0.8, 6.55, 36.13], [6.12, 2.12, 35.63], [6.06, 6.7, 35.58], [0.79, 0.8, 35.34], [6.07, 3.67, 35.08], [6.08, 8.26, 35.07], [0.82, 3.8, 34.51], [6.09, 5.79, 34.16], [4.51, 1.25, 33.56], [6.08, 3.42, 32.98], [4.29, 7.39, 32.69], [4.28, 3.31, 32.53], [6.0, 6.26, 32.24], [0.85, 0.33, 31.94], [1.2, 4.74, 31.72], [5.91, 0.19, 31.39], [0.6, 2.27, 31.14]], "relaxed_positions_A": [[3.71, 2.79, 7.2], [0.2, 1.56, 7.2], [2.37, 8.45, 7.64], [5.87, 4.6, 7.64], [4.67, 7.09, 7.74], [1.17, 5.97, 7.74], [1.31, 3.52, 7.92], [4.82, 0.83, 7.91], [2.82, 6.72, 8.25], [6.33, 6.34, 8.25], [4.53, 3.77, 8.15], [1.03, 0.58, 8.15], [6.96, 8.19, 8.75], [3.45, 4.87, 8.75], [5.18, 2.78, 9.31], [1.67, 1.57, 9.31], [6.14, 5.95, 10.05], [2.63, 7.11, 10.05], [4.49, 0.31, 10.47], [0.98, 4.04, 10.47], [6.8, 4.91, 11.16], [3.29, 8.15, 11.16], [1.52, 2.19, 11.1], [5.03, 2.16, 11.1], [3.28, 5.02, 11.15], [6.79, 8.03, 11.15], [6.76, 1.56, 11.18], [3.25, 2.79, 11.18], [2.07, 0.33, 11.76], [5.58, 4.02, 11.76], [0.41, 5.95, 12.24], [3.92, 7.1, 12.24], [1.29, 2.75, 13.03], [4.8, 1.6, 13.03], [6.66, 8.37, 13.51], [3.15, 4.68, 13.51], [1.95, 7.15, 14.12], [5.46, 5.91, 14.12], [5.47, 3.65, 14.13], [1.97, 0.7, 14.13], [0.2, 6.53, 14.13], [3.71, 6.52, 14.13], [1.95, 3.76, 14.13], [5.46, 0.59, 14.13], [4.26, 8.37, 14.75], [0.75, 4.68, 14.75], [2.6, 2.75, 15.24], [6.11, 1.6, 15.24], [3.49, 5.95, 16.02], [6.99, 7.1, 16.02], [1.84, 0.33, 16.51], [5.34, 4.02, 16.51], [4.14, 4.95, 17.12], [0.64, 8.11, 17.12], [0.62, 5.05, 17.13], [4.13, 8.0, 17.13], [5.89, 2.17, 17.13], [2.38, 2.18, 17.13], [4.14, 1.56, 17.13], [0.63, 2.79, 17.13], [6.45, 0.33, 17.74], [2.94, 4.02, 17.74], [4.8, 5.95, 18.23], [1.3, 7.1, 18.23], [5.68, 2.75, 19.02], [2.17, 1.6, 19.02], [4.03, 8.37, 19.51], [0.53, 4.68, 19.51], [6.34, 7.15, 20.12], [2.84, 5.91, 20.12], [2.85, 3.65, 20.12], [6.36, 0.7, 20.12], [4.6, 6.53, 20.12], [1.09, 6.52, 20.12], [6.34, 3.76, 20.13], [2.83, 0.59, 20.13], [1.64, 8.37, 20.74], [5.14, 4.68, 20.74], [6.99, 2.75, 21.23], [3.49, 1.6, 21.23], [0.87, 5.95, 22.01], [4.37, 7.1, 22.01], [6.23, 0.33, 22.5], [2.72, 4.02, 22.5], [1.52, 4.95, 23.12], [5.03, 8.11, 23.12], [5.01, 5.05, 23.12], [1.51, 8.0, 23.12], [3.27, 2.17, 23.12], [6.77, 2.18, 23.12], [1.52, 1.56, 23.13], [5.02, 2.79, 23.13], [3.83, 0.33, 23.74], [0.32, 4.02, 23.74], [2.18, 5.95, 24.22], [5.69, 7.1, 24.22], [3.02, 2.75, 24.99], [6.59, 1.64, 25.02], [1.39, 8.37, 25.51], [4.9, 4.66, 25.54], [3.71, 7.12, 26.11], [0.21, 5.9, 26.05], [0.17, 3.67, 26.12], [3.61, 0.66, 26.14], [1.94, 6.5, 26.13], [5.46, 6.55, 26.11], [3.67, 3.74, 26.11], [0.19, 0.6, 26.11], [5.98, 8.4, 26.72], [2.47, 4.65, 26.76], [4.26, 2.65, 27.19], [0.86, 1.59, 27.24], [5.42, 6.05, 27.95], [1.76, 7.07, 27.98], [3.55, 0.3, 28.74], [0.06, 4.02, 28.7], [5.82, 5.02, 29.15], [2.34, 8.0, 29.21], [2.24, 4.99, 29.17], [5.8, 8.03, 29.14], [0.59, 2.07, 29.09], [4.11, 2.31, 29.1], [5.84, 1.62, 29.08], [2.33, 2.72, 29.23], [1.01, 0.17, 29.7], [4.49, 4.14, 29.37], [6.2, 6.02, 30.36], [2.85, 6.88, 30.27], [2.7, 0.64, 48.8], [4.51, 2.55, 48.63], [2.37, 6.75, 48.22], [2.6, 2.48, 48.06], [4.63, 5.21, 47.65], [2.52, 8.24, 47.54], [2.88, 4.24, 47.85], [4.29, 8.4, 46.95], [2.54, 1.86, 46.53], [0.82, 5.86, 45.81], [2.55, 7.87, 45.46], [0.8, 3.39, 44.93], [0.8, 8.01, 44.9], [2.56, 2.13, 44.61], [4.3, 4.96, 44.39], [4.31, 0.87, 44.34], [2.55, 5.1, 43.85], [4.31, 7.09, 43.47], [2.55, 2.52, 42.72], [4.31, 4.53, 42.34], [2.55, 0.06, 41.87], [2.56, 4.68, 41.79], [4.31, 7.5, 41.54], [2.55, 1.61, 41.29], [2.56, 6.22, 41.22], [4.31, 1.76, 40.75], [2.55, 3.77, 40.37], [0.8, 7.9, 39.62], [2.56, 1.21, 39.23], [0.8, 5.44, 38.76], [0.8, 1.36, 38.69], [2.56, 4.17, 38.44], [4.31, 6.99, 38.19], [4.31, 2.9, 38.11], [2.55, 7.14, 37.65], [4.31, 0.44, 37.27], [2.55, 4.58, 36.52], [4.3, 6.58, 36.11], [2.52, 2.07, 35.69], [2.55, 6.7, 35.57], [4.26, 0.8, 35.4], [2.55, 3.63, 35.12], [2.53, 8.27, 35.02], [4.3, 3.76, 34.56], [2.53, 5.76, 34.18], [0.65, 1.15, 33.39], [2.55, 3.01, 33.09], [0.78, 7.38, 32.36], [0.85, 3.32, 32.49], [2.58, 6.32, 32.19], [4.37, 0.3, 32.19], [4.05, 4.81, 31.92], [2.6, 0.44, 31.73], [4.3, 2.25, 31.18], [6.2, 0.64, 48.8], [1.0, 2.55, 48.63], [5.87, 6.75, 48.22], [6.11, 2.48, 48.06], [1.12, 5.21, 47.65], [6.03, 8.24, 47.54], [6.39, 4.24, 47.85], [0.78, 8.4, 46.95], [6.05, 1.86, 46.53], [4.33, 5.86, 45.81], [6.06, 7.87, 45.46], [4.31, 3.39, 44.93], [4.31, 8.01, 44.9], [6.06, 2.13, 44.61], [0.79, 4.96, 44.39], [0.8, 0.87, 44.34], [6.06, 5.1, 43.85], [0.8, 7.09, 43.47], [6.06, 2.52, 42.72], [0.8, 4.53, 42.34], [6.06, 0.06, 41.87], [6.06, 4.68, 41.79], [0.8, 7.5, 41.54], [6.06, 1.61, 41.29], [6.06, 6.22, 41.22], [0.8, 1.76, 40.75], [6.06, 3.77, 40.37], [4.31, 7.9, 39.62], [6.06, 1.21, 39.23], [4.31, 5.44, 38.76], [4.31, 1.36, 38.69], [6.06, 4.17, 38.44], [0.8, 6.99, 38.19], [0.8, 2.9, 38.11], [6.06, 7.14, 37.65], [0.8, 0.44, 37.27], [6.06, 4.58, 36.52], [0.8, 6.56, 36.13], [6.11, 2.12, 35.64], [6.06, 6.7, 35.58], [0.79, 0.8, 35.33], [6.07, 3.67, 35.09], [6.08, 8.27, 35.07], [0.82, 3.79, 34.51], [6.08, 5.79, 34.16], [4.52, 1.25, 33.56], [6.08, 3.43, 32.98], [4.29, 7.38, 32.69], [4.28, 3.31, 32.53], [5.99, 6.26, 32.24], [0.85, 0.32, 31.94], [1.19, 4.75, 31.74], [5.91, 0.18, 31.38], [0.6, 2.28, 31.13]], "largest_force_eV_per_A": 0.061}, "run_times": ["structure search with the learned potential PET-MAD and D3 (236 atoms): 898 s on 16 vCPUs (AMD EPYC).", "r²SCAN+rVV10 potentials and edges of a bulk crystal in our DFT code, 2 runs (9 to 32 atoms): 8 to 12 s each on 16 vCPUs (AMD EPYC).", "HSE06 band edges of a bulk crystal in our DFT code (32 atoms): 13 s on 60 vCPUs (AMD EPYC).", "HSE06 band edges of a bulk crystal in our DFT code (9 atoms): 9 s on 16 vCPUs (AMD EPYC).", "r²SCAN+rVV10 relaxation of a slab in our DFT code, 5 runs (108 to 236 atoms): 67 to 335 s each on 16 vCPUs (AMD EPYC, Intel Xeon).", "r²SCAN+rVV10 single point of a slab in our DFT code, 2 runs (236 atoms): 226 to 317 s each on 60 vCPUs (AMD EPYC, Intel Xeon).", "r²SCAN+rVV10 single point of a slab in our DFT code, 3 runs (108 to 128 atoms): 101 to 117 s each on 16 vCPUs (AMD EPYC)."]}